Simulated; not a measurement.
{"formula": "Cs2AgInAt6", "space_group": "Fm-3m", "property": "plasma frequency and Fermi velocity", "method": {"name": "r²SCAN+rVV10", "program": "The DFT code and BoltzTraP2 26.3.1", "known_error": "In our tests on 28 metals, its plasma frequencies missed the measured ones by 13% in the median and were mostly too high, most of all in the magnets Fe and FeSn, at 1.7 and 2.6 times the measured."}, "notes": ["BoltzTraP2 interpolated the bands from 120 irreducible k-points. The sums over the Fermi surface are at 300 K, without spin–orbit coupling. The plasma frequency is Drude's, unscreened. All electrons are taken to have one mean free path λ, which isn't calculated. Correlations that make electrons heavier are left out.", "The remaining notes are on the crystal's structure and ground state.", "Nearly all the compounds of At from which the hull is built are copies of like elements' compounds, so a missing competing phase is likelier than usual.", "Spin–orbit coupling, left out unless a result names it, is strong in At. In our r²SCAN tests it raised four astatides' formation energies by 0.2 eV per At atom, lowered KAtF₄'s by as much, and narrowed the astatides' gaps by up to 0.9 eV."], "caution": "Some of these results are doubtful; see the notes after them.", "values": {"plasma_frequency_eV": 1.02, "rms_fermi_velocity_1e5_m_per_s": 3.02, "resistivity_times_mean_free_path_1e-16_ohm_m2": 170}, "structure": {"cell": {"a": 12.105}, "sites": [["Cs", "8c", 0.25, 0.25, 0.25], ["Ag", "4a", 0, 0, 0], ["In", "4b", 0.5, 0.5, 0.5], ["At", "24e", 0.2498, 0, 0]], "relaxed_in": "r²SCAN+rVV10", "starting_structure": "a guess, made by putting other elements into another crystal's structure, with its cell estimated from like compounds, by learned potentials and a fit to DFT's volumes"}, "ground_state": {"method": "r²SCAN+rVV10", "program": "dft", "energy_above_hull_meV_per_atom": 30, "magnetic_order": "none"}, "notes_on_the_results": {"notes": ["On their own k-mesh, these sums have 0.20 states per eV and atom at the Fermi level.", "In this method it has few carriers, whose number rests on a slight overlap of the bands, so these figures are only rough.", "The remaining notes are on the crystal's structure and ground state.", "The ground state's bands, in r²SCAN+rVV10, touch or overlap only slightly, and that functional can close a real gap.", "Spin–orbit coupling takes the ground state's density of states at the Fermi level from 0.16 to 0.09 per eV per atom."]}, "run_times": {"this_property": ["r²SCAN+rVV10 single point with band energies (10 atoms, 5×5×5 k-mesh, bands at 16 k-points): 59 s on 4 vCPUs (Intel Xeon).", "r²SCAN+rVV10 single point with band energies, 6 runs (10 atoms, 5×5×5 k-mesh): from 14 s (bands at 120 k-points) to 3.5 min (bands at 320 k-points) on 16 vCPUs, summing to 6.6 min.", "BoltzTraP2, band interpolation and Boltzmann transport, 4 runs (10 atoms, 6 bands): from 3 s (56 irreducible k-points) to 4 s (120 irreducible k-points) on 4 vCPUs (AMD EPYC), summing to 15 s.", "Together these used 1.8 vCPU-hours."]}}